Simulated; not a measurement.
{"series": "Adsorption of the hydrides of Si, P, S and Cl on fluorinated monoclinic HfO₂(001), with 7.6 bridging F per nm²", "what_changes": "the element", "about": "These values are gathered from the members' own records, and the series may have further members that aren't given here. A pair of members is compared in the methods that have both. The methods disagree on it if two put it in opposite orders, each by more than any stated margin, and it's otherwise too close to tell if one is within that margin. Signs are counted likewise. A percentage is null where the mean size is within the margin. Agreement between methods doesn't show that they're right.", "quantities": [{"quantity": "adsorption energy, in eV", "methods_and_checks": ["Plane-wave PAW DFT, with one adsorbate in a periodic slab's cell. A learned potential proposed the poses, r²SCAN+rVV10 relaxed the best, and the other functionals took its lowest structure, which they relaxed again on metals and left as it was elsewhere, so another form may be lower in them. Each value is for the lowest structure found in which the adsorbate stays whole, counted from the clean slab and the free adsorbate, and is negative for binding. A member that reacted in every start, or in effect in its lowest structure, is missing. Reactions weren't searched for and no barrier was calculated, so a member with no remark on a lower product may be only metastable too. Members can also differ in their cell, as each one's coverage shows, and unlike surfaces in their slab's thickness and in how fully they're ended."], "members": [{"member": "SiH4", "note": "0.9 per nm²; H bonded to the surface's Hf at 2.27 Å; counted from a metastable form of the clean slab; its class is unchecked against measurements", "r²SCAN+rVV10": -0.45, "rev-vdW-DF2": -0.36, "RPBE-D3": -0.33, "HSE06-D3": -0.49, "ωB97M-V": -0.47}, {"member": "PH3", "note": "0.9 per nm²; P bonded to the surface's Hf at 2.83 Å; counted from a metastable form of the clean slab; its class is unchecked against measurements", "r²SCAN+rVV10": -0.87, "rev-vdW-DF2": -0.76, "RPBE-D3": -0.7, "HSE06-D3": -0.93, "ωB97M-V": -0.86}, {"member": "H2S", "note": "0.9 per nm²; S bonded to the surface's Hf at 2.79 Å, hydrogen-bonded; counted from a metastable form of the clean slab; its class is unchecked against measurements", "r²SCAN+rVV10": -0.93, "rev-vdW-DF2": -0.82, "RPBE-D3": -0.74, "HSE06-D3": -0.95, "ωB97M-V": -0.9}], "agreement": {"margin": 0.05, "all methods": {"on_each_member's_sign": {"agree": 3, "disagree": 0}, "on_each_pair's_order": {"agree": 2, "disagree": 0, "too_close_to_tell": 1}}, "rev-vdW-DF2 against r²SCAN+rVV10": {"on_each_member's_sign": {"agree": 3, "disagree": 0}, "on_each_pair's_order": {"agree": 3, "disagree": 0}, "mean_difference": 0.103, "mean_absolute_difference_as_percent_of_the_mean_size": 13.8, "mean_absolute_difference_in_changes_between_members_as_percent_of_their_mean_size": 4.2}, "RPBE-D3 against r²SCAN+rVV10": {"on_each_member's_sign": {"agree": 3, "disagree": 0}, "on_each_pair's_order": {"agree": 2, "disagree": 0, "too_close_to_tell": 1}, "mean_difference": 0.16, "mean_absolute_difference_as_percent_of_the_mean_size": 21.3, "mean_absolute_difference_in_changes_between_members_as_percent_of_their_mean_size": 14.6}, "HSE06-D3 against r²SCAN+rVV10": {"on_each_member's_sign": {"agree": 3, "disagree": 0}, "on_each_pair's_order": {"agree": 2, "disagree": 0, "too_close_to_tell": 1}, "mean_difference": -0.04, "mean_absolute_difference_as_percent_of_the_mean_size": 5.3, "mean_absolute_difference_in_changes_between_members_as_percent_of_their_mean_size": 8.3}, "ωB97M-V against r²SCAN+rVV10": {"on_each_member's_sign": {"agree": 3, "disagree": 0}, "on_each_pair's_order": {"agree": 2, "disagree": 0, "too_close_to_tell": 1}, "mean_difference": 0.00667, "mean_absolute_difference_as_percent_of_the_mean_size": 2.7, "mean_absolute_difference_in_changes_between_members_as_percent_of_their_mean_size": 10.4}}}]}